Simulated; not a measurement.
{"property": "local vibrational modes of a defect", "host": "zinc-blende ZnSe", "formula": "ZnSe", "defect": "Li on a site of Zn paired with Li on a site of Zn", "symbol": "Li_Zn–Li_Zn", "charge": "0", "space_group_of_the_host": "F-43m", "series": ["Local modes of Li on a site of Zn paired with another defect, in zinc-blende ZnSe", "Local modes of Li_Zn–Li_Zn in zinc-blende ZnSe, by charge", "Local modes of Li_Zn–Li_Zn(0) across hosts"], "method": "Every value is calculated by DFT, and not measured, in the plane-wave PAW program VASP 6.6.1, and is in the meta-GGA r²SCAN unless it's under another method's name. The cell has 64 sites, on the lattice of r²SCAN in our DFT code, with a shifted 2×2×2 k-mesh, a cutoff of 500 eV and the PAW files Li_sv_GW, Se_GW and Zn_GW. Each run began with a rough one in PBEsol. The form and spin that it starts from were the lowest at this charge in HSE06, in a search of many sites, shapes and spins in our DFT code, on an earlier build, in which this charge is stable for some Fermi levels. That leaves out states whose carrier spreads into the host's bands. Such a search misses a lower form in about 4% of cases. r²SCAN relaxed that start, and moved each light atom (Li#2 and Li#1) by ±0.02 Å along three axes. The other force constants began as the perfect supercell's in r²SCAN, with guessed springs for new bonds. Those that a local mode needs were then calculated, by further moves along it, until at least 95% of it lay along calculated moves. That analysis is by our own code. To compare methods, r²SCAN, the screened hybrid HSE06 and the GGAs PBEsol and RPBE were each set to relax the defect in a cell of 64 sites with one k-point, and to move it there along the highest of those modes, up to three (only the highest of a degenerate set), allowing for a small change in their shape. All keep that one lattice. Each method's own would change its values. There is no dispersion term, spin–orbit coupling, temperature or zero-point expansion of the lattice.", "lab_check": "For modes of heavier atoms, r²SCAN passed a check against 45 measured lines in semiconductors, with none in an oxide. It found no mode for one. Its harmonic values of the rest were 2.0% off on average and 9% at worst, and its changes between defects in one host were 8% off, with the right sign in 269 of the 270 that were over 3%. HSE06 was about 2% off, and PBEsol and RPBE 3 to 4% too low. Over both H and heavier atoms, 45 isotope shifts were 4.6% off. Most of the measured lines were read in abstracts, reviews and tables, and no mode in a gap of the host's bands was among them.", "known_error": "No larger cell was tried in this host. In silicon, a cell of this size with this k-mesh mostly gave wavenumbers up to 3% lower than one of 216 sites, and another structure for H beside Pt or Ag. Harder PAW files at 950 eV changed 115 defects' modes by 0.5% on average and 7% at most. Moving every atom changed three defects' by at most 0.2%. A mode near a band's edge can count as local in one cell and not in another, and one can be missed if it's weakly localised, above all in a gap, or if it lies mostly on a displaced neighbour. Under 1,000 cm⁻¹ HSE06's values, which come from its forces, are now and then rough. ", "definitions": "A local mode here lies outside the perfect crystal's phonon bands (over 1% above their top, or in a gap and 2.5% clear of them), and has at least 30% of its kinetic energy on the light atoms and their neighbours. The defect's other atoms may have modes of their own, which are given apart, and only where they were calculated and lie over 2% above the bands. The point group is that of the atoms within about 3 Å of the defect, to 0.05 Å. Modes that it makes degenerate are given as one, at their mean, since the cell's shape and its k-points can split them, and can lower the point group too. Wavenumbers are harmonic unless they're called anharmonic, and are for each element's commonest isotope. Whether a mode shows in infrared absorption or Raman scattering isn't calculated. A light atom's force constants and own wavenumbers are with every other atom held, along its three principal axes, and aren't lines of a spectrum. Its quartiles are those of the wavenumbers among which its kinetic energy along that axis is shared once all atoms move. Inside the host's bands these are rough, since they rest mostly on the perfect crystal's force constants, and are no sharp lines. A small v is a vacancy.", "notes": ["In the search this charge was not stable in r²SCAN, so it may not occur in equilibrium."], "structure_in_r²SCAN": {"shape": "One Li lies on a 4-fold site of Zn, with 3 Se at 2.43 to 2.45 Å. One Li lies 0.54 Å from a 4-fold site of Zn, with 4 Se at 2.37 to 2.52 Å. Those two atoms are 4.03 Å apart. Of the host's other atoms, these have drawn together: Se–Se from 4.01 to 2.44 Å. Of the host's other atoms, these have drawn apart: Zn–Se from 2.45 to 3.78 Å.", "point_group": "Cs", "atoms_Å": {"Li#1": "0.000 0.000 0.000", "Li#2": "-2.828 -0.463 -2.828", "Se#3": "-1.327 -1.470 -4.365", "Se#4": "-4.365 -1.470 -1.327", "Se#5": "-1.488 -1.324 1.391", "Se#6": "1.391 -1.324 -1.488", "Se#7": "1.373 1.492 1.373", "Se#8": "-3.705 1.719 -3.705", "Se#9": "-1.978 1.753 -1.979"}, "largest_force_left_eV/Å": 0.005}, "electrons_in_r²SCAN": {"net_spin_μB": 0, "least_gap_within_one_spin_at_the_k_point_eV": 1.46, "energies_of_other_net_spins_above_it_unrelaxed_with_64_sites_and_one_k_point_eV": {"2 μB": 1.7}}, "top_of_the_host's_phonon_bands_in_r²SCAN": "248 cm⁻¹, from the force constants of a perfect cell of 216 sites. Those lack the long-range field of the longest longitudinal optical waves, which may lie higher, or in a gap. Without that field a gap among the optical bands can also close, and a mode in it then isn't listed.", "local_modes": [{"r²SCAN_wavenumber_cm⁻¹": 502, "degeneracy": 1, "lies": "102% above the host's phonon bands", "shares_of_its_kinetic_energy": {"Li#2": 0.95, "Se#4": 0.03, "Se#3": 0.03}, "moves_for_a_longest_of_1": {"Li#2": "0.71 0.00 -0.71"}, "changes_of_bonds_with_those_moves": {"Li#2–Se#4": 0.96, "Li#2–Se#3": -0.95}, "direction_of_Li#2's_move": "0° from a ⟨110⟩ direction", "isotopes_in_r²SCAN": [{"change": "⁶Li in place of ⁷Li at Li#2 and Li#1", "wavenumber_cm⁻¹": 540, "shift_cm⁻¹": 38.2}], "by_method_with_64_sites_and_one_k_point_cm⁻¹": {"r²SCAN": 502, "HSE06": 514, "PBEsol": 483, "RPBE": 527}, "methods'_range_as_%_of_their_mean": 8.7}, {"r²SCAN_wavenumber_cm⁻¹": 426, "degeneracy": 1, "lies": "71% above the host's phonon bands", "shares_of_its_kinetic_energy": {"Li#1": 0.94, "Se#5": 0.03, "Se#6": 0.03}, "moves_for_a_longest_of_1": {"Li#1": "-0.71 0.00 0.71", "Se#5": "0.03 0.03 -0.03", "Se#6": "0.03 -0.03 -0.03"}, "changes_of_bonds_with_those_moves": {"Li#1–Se#5": -0.89, "Li#1–Se#6": 0.89}, "direction_of_Li#1's_move": "0° from a ⟨110⟩ direction", "isotopes_in_r²SCAN": [{"change": "⁶Li in place of ⁷Li at Li#2 and Li#1", "wavenumber_cm⁻¹": 458, "shift_cm⁻¹": 32.2}], "by_method_with_64_sites_and_one_k_point_cm⁻¹": {"r²SCAN": 422, "HSE06": 435, "PBEsol": 411, "RPBE": 415}, "methods'_range_as_%_of_their_mean": 5.7}, {"r²SCAN_wavenumber_cm⁻¹": 425, "degeneracy": 1, "lies": "71% above the host's phonon bands", "shares_of_its_kinetic_energy": {"Li#2": 0.94}, "moves_for_a_longest_of_1": {"Li#1": "0.00 -0.05 0.00", "Li#2": "0.01 -1.00 0.00"}, "changes_of_bonds_with_those_moves": {"Li#2–Se#4": -0.45, "Li#2–Se#3": -0.46, "Li#2–Se#8": 0.91, "Li#2–Se#9": 0.91}, "direction_of_Li#2's_move": "0° from a ⟨100⟩ direction", "isotopes_in_r²SCAN": [{"change": "⁶Li in place of ⁷Li at Li#2 and Li#1", "wavenumber_cm⁻¹": 457, "shift_cm⁻¹": 32.3}], "by_method_with_64_sites_and_one_k_point_cm⁻¹": {"r²SCAN": 426, "HSE06": 419, "PBEsol": 413, "RPBE": 433}, "methods'_range_as_%_of_their_mean": 4.8}, {"r²SCAN_wavenumber_cm⁻¹": 405, "degeneracy": 1, "lies": "63% above the host's phonon bands", "motion": "It mainly stretches Se#7–Li#1.", "shares_of_its_kinetic_energy": {"Li#1": 0.94, "Se#7": 0.04}, "moves_for_a_longest_of_1": {"Li#1": "-0.38 -0.85 -0.38", "Li#2": "0.02 0.04 0.02", "Se#7": "0.03 0.04 0.03"}, "changes_of_bonds_with_those_moves": {"Li#1–Se#5": -0.51, "Li#1–Se#6": -0.51, "Li#1–Se#7": 0.99}, "direction_of_Li#1's_move": "23° from a ⟨111⟩ direction", "isotopes_in_r²SCAN": [{"change": "⁶Li in place of ⁷Li at Li#2 and Li#1", "wavenumber_cm⁻¹": 435, "shift_cm⁻¹": 30.5}]}], "light_atoms_in_r²SCAN": [{"atom": "Li#2", "neighbours_Å": {"Se#4": 2.373, "Se#3": 2.373, "Se#8": 2.51, "Se#9": 2.521}, "principal_axes": [{"axis": "-0.71 0.00 0.71", "force_constant_eV/Å²": 6.18, "own_wavenumber_cm⁻¹": 490, "quartiles_cm⁻¹": [500, 500, 500]}, {"axis": "-0.01 1.00 0.00", "force_constant_eV/Å²": 4.43, "own_wavenumber_cm⁻¹": 414, "quartiles_cm⁻¹": [420, 420, 420]}, {"axis": "0.71 0.00 0.71", "force_constant_eV/Å²": 0.83, "own_wavenumber_cm⁻¹": 180, "quartiles_cm⁻¹": [140, 180, 210]}]}, {"atom": "Li#1", "neighbours_Å": {"Se#5": 2.429, "Se#6": 2.429, "Se#7": 2.449}, "principal_axes": [{"axis": "0.71 0.00 -0.71", "force_constant_eV/Å²": 4.43, "own_wavenumber_cm⁻¹": 414, "quartiles_cm⁻¹": [430, 430, 430]}, {"axis": "-0.37 -0.85 -0.37", "force_constant_eV/Å²": 3.98, "own_wavenumber_cm⁻¹": 393, "quartiles_cm⁻¹": [400, 400, 400]}, {"axis": "0.60 -0.53 0.60", "force_constant_eV/Å²": 0.95, "own_wavenumber_cm⁻¹": 192, "quartiles_cm⁻¹": [160, 200, 230]}]}], "bonds_by_method_with_64_sites_and_one_k_point_Å": {"mean from Li#2 to Se#4 and Se#3": {"r²SCAN": 2.374, "HSE06": 2.358, "PBEsol": 2.382, "RPBE": 2.348}, "mean from Li#1 to Se#5, Se#6 and Se#7": {"r²SCAN": 2.435, "HSE06": 2.42, "PBEsol": 2.447, "RPBE": 2.439}}, "host_crystal": {"primitive_cell_Å": ["2.8333 -2.8333 0.0000", "-2.8333 0.0000 -2.8333", "2.8333 2.8333 0.0000"], "supercell_matrices": {"64 sites": [[-2, 0, 2], [-2, 0, -2], [-2, -4, -2]]}}, "run_times": ["r²SCAN relaxation, force constants and local modes, in VASP, in the small cell, on a 2×2×2 k-mesh (64 atoms): 5,434 s on 32 vCPUs (AMD EPYC).", "r²SCAN relaxation and displacements, in VASP, in the small cell (64 atoms): 1,267 s on 16 vCPUs (AMD EPYC).", "HSE06 relaxation and displacements, in VASP, in the small cell (64 atoms): 6,027 s on 32 vCPUs (Intel Xeon).", "PBEsol relaxation and displacements, in VASP, in the small cell (64 atoms): 943 s on 16 vCPUs (AMD EPYC).", "RPBE relaxation and displacements, in VASP, in the small cell (64 atoms): 738 s on 16 vCPUs (Intel Xeon).", "r²SCAN single point at another spin, in VASP, in the small cell (64 atoms): 167 s on 32 vCPUs (Intel Xeon)."]}